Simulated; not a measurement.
{"material": "P-3m1 HfS₂(0001) on C2/c Nb₂O₅(001)", "family": "junctions of semiconductors and insulators", "design": {"substrate": "Nb2O5", "film": "HfS2", "fit": 1}, "method": "One abrupt interface between two stoichiometric slabs in vacuum, at 0 K, with the film strained to the substrate. Indices are on the axes of each space group's standard setting. Each crystal was relaxed beforehand in r²SCAN+rVV10 in VASP. The learned potential PET-MAD ranked its faces and endings, and with D3 chose the arrangement, and but for magnetic metals and some other magnets set the film's thinning and inner displacements and each slab's far face, which DFT holds as they are. r²SCAN+rVV10 in our DFT code (PAW, 480 eV, dipole correction) relaxed up to 6 Å on each side of the interface, and the same atoms of each slab alone, for up to three pairs of endings. The values are those of the pair with the highest work of separation less the cost of its two cuts, which is the potential's less what the bare slabs gain in DFT. Band edges are those of the unstrained bulk crystals in HSE06, plus any spin–orbit shift from r²SCAN in VASP, lined up by the atoms' potentials in each slab's middle, and followed to the interface along any field there.", "check_against_measurements": {"summary": "The valence offsets were compared with published measurements on 103 pairs, whatever face was measured, and the conduction offsets on 40, many of them derived from measured gaps. They were 0.91 and 0.93 eV off (root mean square). Half of the valence offsets were within 0.38 eV, but 19 missed by over 1 eV, and the worst by 3.9 eV. Sorted afterwards, those with a face that is said to be made neutral by a partly filled plane, or with a warning of a field, did no better than predicting no change, and those with a gap of over 6 eV were about 1.2 eV off. The work and the dipole are unchecked. About a fifth of the library was added after this comparison: most of its magnets, ordered alloys and semimetals, every crystal of over 24 atoms, and those with Pr, Nd or a noble gas.", "properties": {"valence offset": {"bar": "missed, with a mean error in a change of 0.92 eV, against a bar of 0.35 and 1.76 for predicting no change", "least_change_taken_as_resolved": "0.95 eV"}, "conduction offset": {"bar": "missed, with a mean error in a change of 0.70 eV, against a bar of 0.35 and 1.42 for predicting no change", "least_change_taken_as_resolved": "0.95 eV"}}}, "known_limit": "Our DFT code often warns that a k-mesh, which is shifted off Γ, lacks the crystal's symmetry. For 107 bulk crystals with that warning, the HSE06 gaps were within 0.1 eV of VASP's. Its effect on the slabs is untested.", "warnings": ["Nothing tests how far the two crystals would react in time, or whether this interface could be grown. Other faces, endings or oxygen contents can give very different values."], "substrate": {"formula": "Nb2O5", "space_group": "C2/c", "lattice_lengths_A": [12.77, 4.868, 5.545], "face": "(001)", "cells_in_the_ending": 1, "outer_planes_before_relaxing": "O, O at 0.9 Å, Nb₂O at 1.5 Å, O at 2.2 Å", "on_the_relaxed_bare_face": "each element's outermost atom lies at a depth of 0.0 Å for O and 1.4 Å for Nb", "hse06_gap_eV": 4.11, "r2scan_rvv10_gap_without_spin_orbit_coupling_eV": 3.09, "spin_orbit_coupling_included": true, "bare_ionisation_energy_eV": 8.95, "bare_electron_affinity_eV": 4.84}, "film": {"formula": "HfS2", "space_group": "P-3m1", "lattice_lengths_A": [3.63, 3.63, 5.885], "face": "(0001)", "cells_in_the_ending": 1, "outer_planes_before_relaxing": "S, Hf at 1.4 Å, S at 2.9 Å", "on_the_relaxed_bare_face": "each element's outermost atom lies at a depth of 0.0 Å for S and 1.4 Å for Hf", "note": "The lattice lengths are the unstrained crystal's, and the bare levels the strained film's.", "hse06_gap_eV": 1.85, "r2scan_rvv10_gap_without_spin_orbit_coupling_eV": 1.33, "spin_orbit_coupling_included": true, "bare_ionisation_energy_eV": 6.87, "bare_electron_affinity_eV": 5.02}, "fit": "8 cells of HfS₂(0001) on 3 of Nb₂O₅(001), with [5-1-40] along [1-30], in 93.2 Å² and 243 atoms; the film is strained by +1.6% and +0.6% in the plane and −0.5% along its normal", "values": {"valence_offset_eV": 2.22, "conduction_offset_eV": -0.04, "work_of_separation_J_per_m2": 0.22, "shortest_distance_across_A": 2.19, "interface_dipole_eV": 0.14, "alignment": "between types I and II, as the two conduction edges are nearly level"}, "standard_errors": {}, "definitions": {"valence_offset_eV": "The film's valence edge less the substrate's.", "conduction_offset_eV": "The film's conduction edge less the substrate's.", "work_of_separation_J_per_m2": "The energy to part the interface into two relaxed slabs, with the film still strained.", "shortest_distance_across_A": "The shortest distance between an atom of the substrate and one of the film.", "interface_dipole_eV": "How far joining raises the film's levels against the substrate's, from where a common vacuum level puts them."}, "search": ["the learned potential PET-MAD, with D3's dispersion, relaxed 32 placings, and has a work of separation of 0.27 J/m² for this one", "Nb₂O₅ ends, before relaxing and in one cell of its face, in O, O at 0.9 Å, Nb₂O at 1.5 Å, O at 2.2 Å", "HfS₂ ends, before relaxing and in one cell of its face, in S, Hf at 1.4 Å, S at 2.9 Å"], "other_endings": [], "bonding": "shortest distance across 2.19 Å (Hf–O, the film's atom first); contacts within 1.17 times their covalent radii and 0.7 Å of both atoms' shortest: Hf–O 1.1 per nm² at 2.19 Å", "structure": {"cell_A": [[-7.302, -6.385, 0.0], [7.302, -6.385, 0.0], [0.0, 0.0, 56.0]], "symbols": "O O Nb O Nb O O O O Nb O Nb O O O O Nb O Nb O O O O Nb O Nb O O O O Nb O Nb O O O O Nb O Nb O O O O Nb O Nb O O O O Nb O Nb O O O O Nb O Nb O O O O Nb O Nb O O O O Nb O Nb O O O O Nb O Nb O O O O Nb O Nb O O O O Nb O Nb O O O O Nb O Nb O O O O Nb O Nb O O O O Nb O Nb O O O O Nb O Nb O O O O Nb O Nb O O O O Nb O Nb O O O O Nb O Nb O O S Hf S S Hf S S Hf S S Hf S S Hf S S Hf S S Hf S S Hf S S Hf S S Hf S S Hf S S Hf S S Hf S S Hf S S Hf S S Hf S S Hf S S Hf S S Hf S S Hf S S Hf S S Hf S S Hf S S Hf S S Hf S S Hf S S Hf S S Hf S S Hf S S Hf S S Hf S S Hf S", "substrate_atoms": 147, "positions_from_the_learned_potential_A": [[2.24, -6.06, 7.26], [-0.16, -4.96, 8.21], [1.3, -6.31, 8.66], [-1.6, -1.84, 8.42], [-1.21, -3.64, 9.01], [-2.79, -4.47, 9.56], [2.74, -6.97, 9.97], [-0.31, -3.38, 10.51], [0.32, -5.98, 10.92], [3.68, -7.03, 11.53], [4.37, -8.81, 11.5], [1.25, -4.25, 11.59], [-2.08, -5.22, 12.22], [-0.28, -1.33, 12.73], [0.28, -4.22, 13.09], [4.52, -6.73, 13.6], [-1.26, -1.36, 14.25], [-1.95, -3.14, 14.25], [-1.26, -4.93, 14.26], [2.08, -5.95, 14.91], [0.28, -2.07, 15.42], [-0.28, -4.94, 15.77], [5.22, -7.45, 16.28], [3.69, -8.47, 16.93], [-2.92, -3.86, 16.93], [1.26, -5.65, 16.94], [2.79, -6.67, 17.58], [-0.28, -2.79, 18.09], [0.28, -5.66, 18.45], [4.52, -8.17, 18.96], [-1.26, -2.8, 19.6], [-1.95, -4.58, 19.61], [-1.26, -6.37, 19.61], [-0.35, -1.0, 20.26], [0.26, -3.52, 20.84], [-0.26, -6.38, 21.12], [-2.07, -2.51, 21.62], [1.18, -3.44, 22.37], [1.89, -5.27, 22.45], [6.18, -7.06, 22.27], [0.41, -1.64, 22.98], [-0.29, -4.1, 23.66], [5.2, -7.17, 23.81], [-2.85, -3.38, 24.11], [-1.33, -3.83, 25.13], [-1.58, -5.72, 25.46], [3.74, -7.85, 24.98], [0.02, -2.47, 25.68], [-2.44, -2.21, 26.15], [-0.2, -12.45, 7.26], [4.71, -4.96, 8.21], [6.17, -6.31, 8.66], [-4.03, -8.23, 8.42], [3.66, -3.64, 9.01], [2.08, -4.47, 9.56], [0.31, -0.59, 9.97], [-2.74, -9.77, 10.51], [5.19, -5.98, 10.92], [-6.05, -7.03, 11.53], [1.93, -2.42, 11.5], [-1.18, -10.63, 11.59], [2.78, -5.22, 12.22], [-2.71, -7.72, 12.73], [-2.16, -10.6, 13.09], [-5.22, -6.73, 13.6], [-3.69, -7.75, 14.25], [2.92, -3.14, 14.25], [3.61, -4.93, 14.26], [-0.35, -12.33, 14.91], [-2.16, -8.46, 15.42], [4.59, -4.94, 15.77], [-4.52, -7.45, 16.28], [1.26, -2.08, 16.93], [1.95, -3.86, 16.93], [6.13, -5.65, 16.94], [-6.95, -6.67, 17.58], [-2.71, -9.18, 18.09], [5.14, -5.66, 18.45], [-5.22, -8.17, 18.96], [-3.69, -9.19, 19.6], [2.92, -4.58, 19.61], [3.61, -6.37, 19.61], [-2.79, -7.39, 20.26], [-2.16, -9.9, 20.75], [4.59, -6.39, 21.13], [2.77, -2.51, 21.69], [-1.18, -9.85, 22.25], [-0.5, -11.67, 22.35], [-3.64, -7.12, 22.3], [-2.09, -8.11, 22.95], [4.57, -4.32, 23.42], [-4.44, -7.1, 23.95], [2.16, -3.21, 24.43], [3.71, -4.1, 24.95], [3.43, -6.0, 25.46], [1.44, -1.34, 25.27], [-2.6, -9.05, 25.62], [-4.94, -7.87, 26.8], [-2.63, -6.06, 7.26], [-5.02, -4.96, 8.21], [-3.57, -6.31, 8.66], [0.84, -8.23, 8.42], [1.22, -10.02, 9.01], [-0.36, -10.86, 9.56], [-2.13, -6.97, 9.97], [2.13, -9.77, 10.51], [-4.55, -5.98, 10.92], [-1.18, -7.03, 11.53], [-0.5, -8.81, 11.5], [-3.62, -4.25, 11.59], [0.35, -11.6, 12.22], [2.15, -7.72, 12.73], [-4.59, -4.22, 13.09], [-0.35, -6.73, 13.6], [1.18, -7.75, 14.25], [0.49, -9.53, 14.25], [1.18, -11.31, 14.26], [-2.79, -5.95, 14.91], [2.71, -8.46, 15.42], [-5.14, -4.94, 15.77], [0.35, -7.45, 16.28], [-1.18, -8.47, 16.93], [-0.49, -10.25, 16.93], [-3.61, -5.65, 16.94], [-2.08, -6.67, 17.58], [2.16, -9.18, 18.09], [-4.59, -5.66, 18.45], [-0.35, -8.17, 18.96], [1.18, -9.19, 19.6], [0.49, -10.97, 19.61], [-6.13, -6.37, 19.61], [2.08, -7.39, 20.26], [2.72, -9.9, 20.7], [-5.17, -6.41, 21.15], [0.35, -8.89, 21.64], [-3.57, -3.56, 22.19], [-2.92, -5.35, 22.24], [1.28, -7.04, 22.29], [2.8, -8.09, 22.98], [2.1, -10.7, 23.27], [0.26, -7.07, 23.81], [-0.39, -9.64, 24.24], [1.21, -10.42, 24.78], [-6.39, -5.83, 25.39], [-1.21, -7.64, 25.07], [2.24, -9.03, 25.51], [-0.16, -8.06, 26.35], [-1.16, -5.85, 48.74], [-2.99, -4.78, 47.32], [-2.99, -6.91, 45.9], [-1.16, -5.85, 42.89], [-2.99, -4.78, 41.48], [-2.99, -6.9, 40.06], [-1.16, -5.85, 37.04], [-2.99, -4.78, 35.62], [-2.99, -6.9, 34.2], [-1.15, -5.82, 31.22], [-2.99, -4.81, 29.77], [-2.72, -6.8, 28.24], [-2.99, -9.05, 48.74], [-4.82, -7.97, 47.32], [2.49, -3.72, 45.9], [-2.99, -9.04, 42.89], [-4.81, -7.97, 41.48], [2.49, -3.71, 40.06], [-2.99, -9.04, 37.04], [-4.81, -7.97, 35.62], [2.49, -3.71, 34.2], [-3.15, -8.93, 30.95], [-4.83, -7.97, 28.98], [2.55, -4.0, 28.19], [2.49, -5.85, 48.74], [0.66, -4.78, 47.32], [0.66, -6.91, 45.9], [2.49, -5.85, 42.89], [0.67, -4.78, 41.48], [0.67, -6.9, 40.06], [2.49, -5.85, 37.04], [0.67, -4.78, 35.62], [0.67, -6.9, 34.2], [2.52, -5.8, 31.28], [0.69, -4.8, 29.82], [0.75, -6.92, 28.5], [0.66, -9.05, 48.74], [-1.17, -7.97, 47.32], [-1.16, -10.1, 45.9], [0.67, -9.04, 42.89], [-1.16, -7.97, 41.48], [-1.16, -10.1, 40.06], [0.67, -9.04, 37.04], [-1.16, -7.97, 35.62], [-1.16, -10.1, 34.2], [0.66, -9.05, 31.29], [-1.14, -7.99, 29.84], [-1.13, -10.1, 28.41], [6.14, -5.85, 48.74], [4.31, -4.78, 47.32], [4.31, -6.91, 45.9], [6.14, -5.85, 42.89], [4.32, -4.78, 41.48], [4.32, -6.9, 40.06], [6.14, -5.85, 37.04], [4.32, -4.78, 35.62], [4.32, -6.9, 34.2], [6.16, -5.86, 31.26], [4.36, -4.77, 29.85], [4.29, -6.91, 28.48], [-2.99, -2.66, 48.74], [2.49, -7.97, 47.32], [2.49, -10.1, 45.9], [-2.99, -2.66, 42.89], [2.49, -7.97, 41.48], [2.49, -10.1, 40.06], [-2.99, -2.66, 37.04], [2.49, -7.97, 35.62], [2.49, -10.1, 34.2], [-2.94, -2.72, 31.25], [2.52, -7.95, 29.91], [2.49, -10.05, 28.42], [-4.81, -5.85, 48.74], [0.66, -11.16, 47.32], [-6.64, -6.91, 45.9], [-4.81, -5.85, 42.89], [0.67, -11.16, 41.48], [-6.64, -6.9, 40.06], [-4.81, -5.85, 37.04], [0.67, -11.16, 35.62], [-6.64, -6.9, 34.2], [-4.78, -6.06, 30.93], [0.68, -11.16, 29.85], [0.37, -0.35, 28.31], [0.66, -2.66, 48.74], [-1.17, -1.59, 47.32], [-1.16, -3.72, 45.9], [0.67, -2.66, 42.89], [-1.16, -1.59, 41.48], [-1.16, -3.71, 40.06], [0.67, -2.66, 37.04], [-1.16, -1.59, 35.62], [-1.16, -3.71, 34.2], [0.87, -2.57, 30.92], [-1.16, -1.61, 29.83], [-1.12, -3.74, 28.33]], "relaxed_positions_A": [[2.24, -6.06, 7.26], [-0.16, -4.96, 8.21], [1.3, -6.31, 8.66], [-1.6, -1.84, 8.42], [-1.21, -3.64, 9.01], [-2.79, -4.47, 9.56], [2.74, -6.97, 9.97], [-0.31, -3.38, 10.51], [0.32, -5.98, 10.92], [3.68, -7.03, 11.53], [4.37, -8.81, 11.5], [1.25, -4.25, 11.59], [-2.08, -5.22, 12.22], [-0.28, -1.33, 12.73], [0.28, -4.22, 13.09], [4.52, -6.73, 13.6], [-1.26, -1.36, 14.25], [-1.95, -3.14, 14.25], [-1.26, -4.93, 14.26], [2.08, -5.95, 14.91], [0.28, -2.07, 15.42], [-0.28, -4.94, 15.77], [5.22, -7.45, 16.28], [3.69, -8.47, 16.93], [-2.92, -3.86, 16.93], [1.26, -5.65, 16.94], [2.79, -6.67, 17.58], [-0.28, -2.79, 18.09], [0.28, -5.66, 18.45], [4.52, -8.17, 18.96], [-1.26, -2.8, 19.6], [-1.95, -4.58, 19.61], [-1.26, -6.37, 19.61], [-0.35, -1.0, 20.26], [0.26, -3.52, 20.84], [-0.26, -6.37, 21.11], [-2.07, -2.51, 21.61], [1.18, -3.47, 22.38], [1.91, -5.28, 22.41], [6.19, -7.08, 22.28], [0.42, -1.64, 22.94], [-0.28, -4.1, 23.64], [5.2, -7.18, 23.8], [-2.83, -3.37, 24.1], [-1.31, -3.83, 25.14], [-1.57, -5.71, 25.44], [3.74, -7.87, 25.0], [0.03, -2.47, 25.66], [-2.41, -2.23, 26.15], [-0.2, -12.45, 7.26], [4.71, -4.96, 8.21], [6.17, -6.31, 8.66], [-4.03, -8.23, 8.42], [3.66, -3.64, 9.01], [2.08, -4.47, 9.56], [0.31, -0.59, 9.97], [-2.74, -9.77, 10.51], [5.19, -5.98, 10.92], [-6.05, -7.03, 11.53], [1.93, -2.42, 11.5], [-1.18, -10.63, 11.59], [2.78, -5.22, 12.22], [-2.71, -7.72, 12.73], [-2.16, -10.6, 13.09], [-5.22, -6.73, 13.6], [-3.69, -7.75, 14.25], [2.92, -3.14, 14.25], [3.61, -4.93, 14.26], [-0.35, -12.33, 14.91], [-2.16, -8.46, 15.42], [4.59, -4.94, 15.77], [-4.52, -7.45, 16.28], [1.26, -2.08, 16.93], [1.95, -3.86, 16.93], [6.13, -5.65, 16.94], [-6.95, -6.67, 17.58], [-2.71, -9.18, 18.09], [5.14, -5.66, 18.45], [-5.22, -8.17, 18.96], [-3.69, -9.19, 19.6], [2.92, -4.58, 19.61], [3.61, -6.37, 19.61], [-2.79, -7.39, 20.26], [-2.17, -9.9, 20.75], [4.6, -6.38, 21.12], [2.76, -2.51, 21.67], [-1.17, -9.88, 22.25], [-0.48, -11.68, 22.32], [-3.63, -7.14, 22.3], [-2.09, -8.12, 22.92], [4.57, -4.34, 23.4], [-4.43, -7.09, 23.94], [2.17, -3.21, 24.39], [3.71, -4.12, 24.94], [3.41, -6.02, 25.43], [1.46, -1.34, 25.28], [-2.6, -9.06, 25.59], [-4.92, -7.89, 26.79], [-2.63, -6.06, 7.26], [-5.02, -4.96, 8.21], [-3.57, -6.31, 8.66], [0.84, -8.23, 8.42], [1.22, -10.02, 9.01], [-0.36, -10.86, 9.56], [-2.13, -6.97, 9.97], [2.13, -9.77, 10.51], [-4.55, -5.98, 10.92], [-1.18, -7.03, 11.53], [-0.5, -8.81, 11.5], [-3.62, -4.25, 11.59], [0.35, -11.6, 12.22], [2.15, -7.72, 12.73], [-4.59, -4.22, 13.09], [-0.35, -6.73, 13.6], [1.18, -7.75, 14.25], [0.49, -9.53, 14.25], [1.18, -11.31, 14.26], [-2.79, -5.95, 14.91], [2.71, -8.46, 15.42], [-5.14, -4.94, 15.77], [0.35, -7.45, 16.28], [-1.18, -8.47, 16.93], [-0.49, -10.25, 16.93], [-3.61, -5.65, 16.94], [-2.08, -6.67, 17.58], [2.16, -9.18, 18.09], [-4.59, -5.66, 18.45], [-0.35, -8.17, 18.96], [1.18, -9.19, 19.6], [0.49, -10.97, 19.61], [-6.13, -6.37, 19.61], [2.08, -7.39, 20.26], [2.71, -9.89, 20.71], [-5.16, -6.4, 21.14], [0.35, -8.89, 21.62], [-3.56, -3.58, 22.2], [-2.9, -5.36, 22.21], [1.29, -7.07, 22.31], [2.8, -8.09, 22.97], [2.11, -10.7, 23.28], [0.25, -7.08, 23.8], [-0.39, -9.64, 24.22], [1.2, -10.42, 24.78], [-6.37, -5.84, 25.38], [-1.22, -7.65, 25.07], [2.24, -9.04, 25.51], [-0.16, -8.08, 26.32], [-1.11, -5.89, 48.77], [-2.94, -4.81, 47.35], [-2.94, -6.94, 45.93], [-1.11, -5.88, 42.92], [-2.94, -4.81, 41.51], [-2.94, -6.93, 40.09], [-1.11, -5.88, 37.07], [-2.94, -4.81, 35.65], [-2.94, -6.93, 34.23], [-1.11, -5.84, 31.24], [-2.96, -4.81, 29.8], [-2.69, -6.81, 28.24], [-2.94, -9.08, 48.77], [-4.77, -8.0, 47.35], [2.54, -3.75, 45.93], [-2.94, -9.07, 42.92], [-4.76, -8.0, 41.51], [2.54, -3.74, 40.09], [-2.94, -9.07, 37.07], [-4.76, -8.0, 35.65], [2.54, -3.74, 34.23], [-3.12, -8.94, 30.98], [-4.79, -7.98, 28.98], [2.59, -4.01, 28.2], [2.54, -5.89, 48.77], [0.71, -4.81, 47.35], [0.71, -6.94, 45.93], [2.54, -5.88, 42.92], [0.71, -4.81, 41.51], [0.71, -6.93, 40.09], [2.54, -5.88, 37.07], [0.71, -4.81, 35.65], [0.71, -6.93, 34.23], [2.55, -5.81, 31.31], [0.72, -4.81, 29.85], [0.79, -6.93, 28.51], [0.71, -9.08, 48.77], [-1.12, -8.0, 47.35], [-1.11, -10.13, 45.93], [0.71, -9.07, 42.92], [-1.11, -8.0, 41.51], [-1.11, -10.13, 40.09], [0.71, -9.07, 37.07], [-1.11, -8.0, 35.65], [-1.11, -10.13, 34.23], [0.69, -9.06, 31.31], [-1.1, -8.0, 29.86], [-1.09, -10.12, 28.42], [6.19, -5.89, 48.77], [4.36, -4.81, 47.35], [4.36, -6.94, 45.93], [6.19, -5.88, 42.92], [4.36, -4.81, 41.51], [4.36, -6.93, 40.09], [6.19, -5.88, 37.07], [4.36, -4.81, 35.65], [4.36, -6.93, 34.23], [6.19, -5.87, 31.3], [4.39, -4.78, 29.88], [4.33, -6.93, 28.5], [-2.94, -2.69, 48.77], [2.53, -8.0, 47.35], [2.54, -10.13, 45.93], [-2.94, -2.69, 42.92], [2.54, -8.0, 41.51], [2.54, -10.13, 40.09], [-2.94, -2.69, 37.07], [2.54, -8.0, 35.65], [2.54, -10.13, 34.23], [-2.9, -2.73, 31.28], [2.55, -7.96, 29.93], [2.52, -10.07, 28.44], [-4.76, -5.89, 48.77], [0.71, -11.2, 47.35], [-6.59, -6.94, 45.93], [-4.76, -5.88, 42.92], [0.71, -11.2, 41.51], [-6.59, -6.93, 40.09], [-4.76, -5.88, 37.07], [0.71, -11.2, 35.65], [-6.59, -6.93, 34.23], [-4.75, -6.07, 30.97], [0.72, -11.17, 29.89], [0.41, -0.36, 28.33], [0.71, -2.69, 48.77], [-1.12, -1.62, 47.35], [-1.11, -3.75, 45.93], [0.71, -2.69, 42.92], [-1.11, -1.62, 41.51], [-1.11, -3.74, 40.09], [0.71, -2.69, 37.07], [-1.11, -1.62, 35.65], [-1.11, -3.74, 34.23], [0.9, -2.58, 30.95], [-1.12, -1.61, 29.87], [-1.1, -3.75, 28.35]], "largest_force_eV_per_A": 0.059}, "run_times": ["structure search with the learned potential PET-MAD and D3 (243 atoms): 397 s on 16 vCPUs (Intel Xeon).", "r²SCAN+rVV10 potentials and edges of a bulk crystal in our DFT code, 2 runs (3 to 14 atoms): 5 to 8 s each on 16 vCPUs (AMD EPYC, Intel Xeon).", "HSE06 band edges of a bulk crystal in our DFT code, 2 runs (3 to 14 atoms): 8 to 19 s each on 16 vCPUs (AMD EPYC, Intel Xeon).", "r²SCAN+rVV10 relaxation of a slab in our DFT code, 3 runs (96 to 243 atoms): 56 to 1,563 s each on 16 vCPUs (AMD EPYC).", "r²SCAN+rVV10 single point of a slab in our DFT code, 3 runs (96 to 243 atoms): 45 to 196 s each on 16 vCPUs (AMD EPYC)."]}